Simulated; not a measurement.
{"reaction": "Hf(N(CH3)2)4 + C6H5OH → Hf(OC6H5)(N(CH3)2)3 + HN(CH3)2", "site": "C6H5OH stands for a phenolic hydroxyl. The surface is an oxidised carbon mask, or a resist.", "what": "Exchange. It breaks Hf–N and H–O, and makes Hf–O and H–N.", "about": "In area-selective deposition, unwanted growth often starts at a few sites or flaws of the surface that should stay bare. This is one first reaction at such a site, of a precursor, a fragment of one, an inhibitor, a co-reactant or a by-product. The second reactant is a small molecule that stands for one site of a surface, and its other groups only cap the bonds that would go on into the solid. It's free in the gas, so it lacks the solid's stiffness, crowding and neighbouring sites, and a cap that bends round and binds can set a value or a trend. Each molecule is taken as a monomer, though some dimerise, as many of Al's do. The entropies and rates are those of two free molecules, so they don't give a chance of sticking to a surface. The reaction was listed by rule, so the same pair may react faster in another way, and its molecules may never have been made. A complex may be held by a cap, and needn't be the lowest. Formulas show which atoms were joined at the start, and no multiple bonds.", "method": {"program": "PySCF 2.15.1, in Gaussian basis sets with density fitting. Elements beyond Kr have scalar-relativistic core potentials, and lighter ones no relativity.", "search": "The learned potential OrbMol-v2 searched each molecule's shapes, conformers and spins. It sought the path from random guesses with the bonds half made, and by drawing the free molecules together, and followed each saddle down on both sides. Isomers of one complex are taken to interconvert freely.", "structures": "The lowest few forms of each molecule and the lowest path's saddles were relaxed in ωB97X-D3(BJ), in def2-TZVP with def2-SVP on C and H. So were that path's intermediates, and the reactants' complex and the deepest one where the potential binds them by over 34 kJ/mol, in one whole spin. That functional also gave the harmonic vibrations (by finite differences), the dipoles, the Mayer bond orders and the Hirshfeld charges, whose free atoms are spherical, spin-restricted Hartree–Fock ones.", "energies": "Single points on those structures in def2-TZVPD, with no counterpoise correction. ωB97M-V is the main method, and each molecule has the spin that is lowest in it. Open shells are unrestricted, and so is a singlet saddle, pair's complex or molecule with a partly filled d shell, where ωB97X-D3(BJ) finds that lower. Those states were tested for stability only in that functional, from which the others start. The d⁰ molecules of Cr, Ru and Os were tested too, unless a doubt says otherwise, but are taken as open shells only where all four functionals prefer that by 8 kJ/mol or more, since exact exchange favours it. Other singlet molecules are restricted and untested. r²SCAN has no exact exchange, and usually puts barriers too low. Spin–orbit coupling is left out, but for the levels of free O, OH and halogen atoms, which are from separate first-order PBE0 runs in our DFT code.", "thermal_terms": "Ideal gases at 1 bar, of rigid rotors with unscaled harmonic vibrations, each in one conformer. The entropy of modes under about 100 cm⁻¹ is damped by Grimme's formula. All the methods share these terms.", "rates": "Transition-state theory from the free reactants over each saddle, with Eckart's tunnelling. That is in series with their meeting, as hard spheres 5 Å across, and with the products' parting, by detailed balance with such a meeting (or for a single product, with its falling apart at kT/h). They're forward rates, in the limit of high pressure, with any complex in a steady state. An error of 10 kJ/mol changes one eightfold at 300 °C. The shared entropies' error can be tenfold too, and isn't in the spread."}, "known_errors": ["Against measurements on small molecules, ωB97M-V missed three of our five marks. Its reaction enthalpies are off by 7 kJ/mol on average (8%) in 27 cases with no transition metal, which passed, and by 20 (24%) in 14 with one, which missed. Its 16 rates of abstraction are off threefold on average, which passed. Its 12 other rates are off twentyfold, and their changes between like cases by 106%, which missed. The worst are its only two of transition metals: Ti(NMe2)4 with NH3 is ten million times too slow, for no known reason, and Fe(CO)4 with H2, which changes spin, 20,000 times too fast. Its 20 activation energies are off by 7 kJ/mol (42%), which missed. In that order CCSD(T), which lacks that Ti case, is off by 6%, 16%, elevenfold, eightfold and 21%. Four more cases have no calculated rate. Nearly all the rates are of silanes and germanes, and none is of Mo, W, Ru, Rh or Ir, nor of an exchange between centres, a silylation, an addition to an oxo or a transfer of O.", "In 47 random cases with a rate, most of them small, a separate search from other random starts gave one over ten times higher in 1 (2%), by 300,000 times, and over ten times lower in 2.", "DFT refines only the potential's lowest saddle for a stage, unless that fails. ", "No site's model was checked against a measurement on a surface. So a small difference between two sites may be chance."], "molecules": {"Hf(N(CH3)2)4": {"spin": "singlet", "reacting_bonds": ["Hf–N 2.05 Å, order 1.04"], "charges_e": ["Hf +0.70"], "dipole_D": 0.01, "symmetry_number": 2}, "C6H5OH": {"spin": "singlet", "reacting_bonds": ["H–O 0.96 Å, order 0.96"], "dipole_D": 1.35, "symmetry_number": 1}, "Hf(OC6H5)(N(CH3)2)3": {"spin": "singlet", "reacting_bonds": ["Hf–O 2.00 Å, order 0.91"], "charges_e": ["Hf +0.73"], "dipole_D": 1.75, "symmetry_number": 1}, "HN(CH3)2": {"spin": "singlet", "reacting_bonds": ["H–N 1.01 Å, order 0.98"], "dipole_D": 1.07, "symmetry_number": 1}}, "reaction_enthalpy_at_298_K_kJ_mol": {"ωB97M-V": -79.8, "PW6B95-D3(BJ)": -80.8, "PBE0-D3(BJ)": -77.1, "r²SCAN-D4": -80.6, "range": "3.7 kJ/mol, 5% of their mean size", "signs": "agree"}, "of_which_zero_point_kJ_mol": 3.7, "reaction_entropy_at_298_K_J_mol_K": -5.6, "ωB97M-V_reaction_free_energy_at_1_bar_kJ_mol": {"100 °C": -77.4, "200 °C": -76.4, "300 °C": -75.2, "400 °C": -74.0}, "paths": [{"whole_spin": "singlet", "tries": 200, "path": "The lowest that one search found. A lower one may exist.", "another_search": "Those tries were in two searches, of which the other gave a path that DFT didn't confirm whole.", "stages": [{"no_barrier": "On the potential the free reactants can fall together into the products' complex with no barrier. ωB97X-D3(BJ) single points at 20 places on that approach, from +10 to -158 kJ/mol over those molecules in their lowest spins, show none over 4 kJ/mol, though one between two of them wouldn't show, and that functional and basis tend to bind more than ωB97M-V does."}], "lowest_complexes_found": [{"what": "the products' complex", "enthalpy_over_the_free_reactants_at_298_K_kJ_mol": {"ωB97M-V": -157.8, "PW6B95-D3(BJ)": -151.6, "PBE0-D3(BJ)": -147.1, "r²SCAN-D4": -151.1, "range": "10.7 kJ/mol, 7% of their mean size", "signs": "agree"}, "entropy_at_298_K_J_mol_K": -194.3, "parting": ["Hf–N 2.49 Å, order 0.29", "H–O 2.78 Å, order 0.00"], "forming": ["Hf–O 2.02 Å, order 0.87", "H–N 1.02 Å, order 0.95"], "charge_on_the_first_reactants_atoms_e": 0.19}, {"what": "the reactants' complex", "enthalpy_over_the_free_reactants_at_298_K_kJ_mol": {"ωB97M-V": -43.7, "PW6B95-D3(BJ)": -41.5, "PBE0-D3(BJ)": -44.4, "r²SCAN-D4": -44.0, "range": "2.9 kJ/mol, 7% of their mean size", "signs": "agree"}, "entropy_at_298_K_J_mol_K": -189.0, "parting": ["Hf–N 2.11 Å, order 0.81", "H–O 1.00 Å, order 0.88"], "forming": ["Hf–O 3.46 Å, order 0.08", "H–N 1.80 Å, order 0.08"], "charge_on_the_first_reactants_atoms_e": 0.06}]}], "rates": {"no_saddle": "The methods enter only by the reaction's free energy, so their agreement says nothing of the rate's error.", "°C": [100, 200, 300, 400], "log10_rate_constant_cm3_per_molecule_and_s": {"hard spheres": [-9.6, -9.5, -9.5, -9.5]}, "ωB97M-V_log10_chance_per_collision": [0.0, 0.0, 0.0, 0.0], "ωB97M-V_limited_at_300_°C_by": "the reactants' meeting, so this is only a ceiling, and the need to line up can make the real rate far lower"}, "run_times": ["search over shapes, conformers and spins, with the learned potential OrbMol-v2, 2 runs (37 to 40 atoms): 169 to 241 s each on 16 vCPUs (AMD EPYC).", "ωB97X-D3(BJ) relaxations and vibrations, and single points in four functionals, in PySCF (37 atoms): 4,979 s on 16 vCPUs (Intel Xeon).", "search over shapes, conformers and spins, with the learned potential OrbMol-v2, 2 runs (10 to 13 atoms): 25 to 37 s each on 4 vCPUs (AMD EPYC).", "ωB97X-D3(BJ) relaxations and vibrations, and single points in four functionals, in PySCF, 2 runs (10 to 13 atoms): 95 to 454 s each on 4 vCPUs (AMD EPYC, Intel Xeon).", "ωB97X-D3(BJ) relaxations and vibrations, and single points in four functionals, in PySCF (40 atoms): 6,329 s on 32 vCPUs (AMD EPYC).", "search for a reaction's path, with the learned potential OrbMol-v2 (50 atoms): 2,101 s on 16 vCPUs (Intel Xeon).", "a saddle search in PySCF, with no result as it passed its time limit: 60,004 s on 32 vCPUs (AMD EPYC).", "a saddle search in PySCF, with no result as it passed its time limit: 60,004 s on 60 vCPUs (AMD EPYC).", "ωB97X-D3(BJ) relaxation of a complex, its vibrations, and single points in four functionals, in PySCF, 4 runs (50 atoms): 12,997 to 26,298 s each on 32 vCPUs (AMD EPYC).", "search for a reaction's path, with the learned potential OrbMol-v2 (50 atoms): 1,951 s on 32 vCPUs (AMD EPYC).", "ωB97X-D3(BJ) single points along a path, in PySCF (50 atoms): 1,749 s on 32 vCPUs (AMD EPYC)."]}